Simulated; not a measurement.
{"material": "Fm-3m YSe(100) on I-42d ZnGeAs₂(100)", "family": "metals on semiconductors and insulators", "design": {"substrate": "ZnGeAs2", "film": "YSe", "fit": 1}, "method": "One abrupt interface between two stoichiometric slabs in vacuum, at 0 K, with the film strained to the substrate. Indices are on the axes of each space group's standard setting. Each crystal was relaxed beforehand in r²SCAN+rVV10 in VASP. The learned potential PET-MAD ranked its faces and endings, and with D3 chose the arrangement, and but for magnetic metals and some other magnets set the film's thinning and inner displacements and each slab's far face, which DFT holds as they are. r²SCAN+rVV10 in our DFT code (PAW, 480 eV, dipole correction) relaxed up to 6 Å on each side of the interface, and the same atoms of each slab alone, for up to three pairs of endings. The values are those of the pair with the highest work of separation less the cost of its two cuts, which is the potential's less what the bare slabs gain in DFT. Band edges are those of the unstrained bulk crystals in HSE06, plus any spin–orbit shift from r²SCAN in VASP, lined up by the atoms' potentials in each slab's middle, and followed to the interface along any field there.", "check_against_measurements": {"summary": "The barriers were compared with published measurements on 249 pairs, whatever face was measured and with a pair's two barriers related by its measured gap, and were 0.45 eV off for electrons and 0.53 for holes (root mean square), with the largest misses on wide gaps. Their differences between two substrates under one metal beat predicting none, though for electrons only narrowly without the gaps of over 5 eV, but those between two metals on one substrate didn't: they were 0.44 eV off against 0.38, though 70% of those measured at 0.2 eV or more had the right sign. The works were compared with those of 62 pairs, mostly from liquid drops on ceramics or glass and then raised by 28% (the median by which the solid metals' calculated surface energies exceed their liquids' measured surface tensions), and were 0.76 J/m² too high on average, most of all on nitrides, SiC and diamond, and their differences were worse than predicting none (1.04 against 0.54 J/m²). The dipole is unchecked. Where two metals' barriers were calculated to differ by 0.65 eV or more, the measured difference was typically a third of that, so a ranking of metals is the calculation's, and may not hold in real contacts. The 25 electron barriers that were calculated at 0.6 eV or less, with 1.5 eV or more for holes, were 0.5 eV too low on average. About a fifth of the library was added after this comparison: most of its magnets, ordered alloys and semimetals, every crystal of over 24 atoms, and those with Pr, Nd or a noble gas. Eleven electron barriers with those metals, seven of them Cr's, were then 0.77 eV off, or 0.43 without Cr on BN, which was 2.2 eV too low. Three more were stopped unfinished.", "properties": {"electron barrier": {"bar": "missed, with an error in a change of substrate of 0.63 eV, against a bar of 0.40 and 1.31 for predicting no change", "least_change_taken_as_resolved": "0.65 eV"}, "hole barrier": {"bar": "missed, with an error in a change of substrate of 0.80 eV, against a bar of 0.40 and 1.71 for predicting no change", "least_change_taken_as_resolved": "0.8 eV"}}, "failed": {"a barrier's change between two metals on one substrate": "an error of 0.44 eV, against a bar of 0.40 and 0.38 for predicting no change", "work of separation": "an error in a change of 1.04 J/m², against a bar of 0.45 and 0.54 for predicting no change"}}, "warnings": ["Nothing tests how far the two crystals would react in time, or whether this interface could be grown. Other faces, endings or oxygen contents can give very different values."], "caution": "Some of these results are doubtful; see the notes after them.", "substrate": {"formula": "ZnGeAs2", "space_group": "I-42d", "lattice_lengths_A": [5.655, 5.655, 11.166], "face": "(100)", "cells_in_the_ending": 1, "outer_planes_before_relaxing": "ZnGe, As₄ at 1.4 Å, Zn₂Ge₂ at 2.8 Å (the cut goes through a plane of Zn₂Ge₂, and leaves it partly filled, with ZnGe)", "on_the_relaxed_bare_face": "each element's outermost atom lies at a depth of 0.0 Å for Ge, 1.3 Å for Zn and 1.5 Å for As", "hse06_gap_eV": 1.02, "r2scan_rvv10_gap_without_spin_orbit_coupling_eV": 0.65, "spin_orbit_coupling_included": true, "bare_ionisation_energy_eV": 4.58, "bare_electron_affinity_eV": 3.55}, "film": {"formula": "YSe", "space_group": "Fm-3m", "lattice_lengths_A": [5.742, 5.742, 5.742], "face": "(100)", "cells_in_the_ending": 1, "outer_planes_before_relaxing": "YSe, YSe at 2.9 Å", "on_the_relaxed_bare_face": "each element's outermost atom lies at a depth of 0.0 Å for Se and 0.5 Å for Y", "note": "The lattice lengths are the unstrained crystal's, and the bare levels the strained film's.", "bare_work_function_eV": 2.82}, "fit": "4 cells of YSe(100) on 1 of ZnGeAs₂(100), with [001] along [010], in 63.1 Å² and 104 atoms; the film is strained by −1.5% and −2.8% in the plane and +0.6% along its normal", "values": {"electron_barrier_eV": 0.4, "hole_barrier_eV": 0.62, "work_of_separation_J_per_m2": 1.29, "shortest_distance_across_A": 2.87, "interface_dipole_eV": -1.13}, "standard_errors": {}, "definitions": {"electron_barrier_eV": "The substrate's conduction edge less the Fermi level.", "hole_barrier_eV": "The Fermi level less the substrate's valence edge.", "work_of_separation_J_per_m2": "The energy to part the interface into two relaxed slabs, with the film still strained.", "shortest_distance_across_A": "The shortest distance between an atom of the substrate and one of the film.", "interface_dipole_eV": "How far joining raises the film's levels against the substrate's, from where a common vacuum level puts them."}, "search": ["the learned potential PET-MAD, with D3's dispersion, relaxed 32 placings of 2 pairs of endings, and has a work of separation of 1.40 J/m² for this one", "ZnGeAs₂ ends, before relaxing and in one cell of its face, in ZnGe, As₄ at 1.4 Å, Zn₂Ge₂ at 2.8 Å (the cut goes through a plane of Zn₂Ge₂, and leaves it partly filled, with ZnGe)", "YSe ends, before relaxing and in one cell of its face, in YSe, YSe at 2.9 Å"], "other_endings": ["in the same DFT with ZnGeAs₂ ending in As₂, Zn₂Ge₂ at 1.4 Å, As₄ at 2.8 Å (the cut goes through a plane of As₄, and leaves it partly filled, with As₂), which ranks 0.22 J/m² behind: electron barrier 0.75 eV, hole barrier 0.27 eV, dipole −1.92 eV and work of separation 0.98 J/m², with a bare ionisation energy of 5.01 eV for ZnGeAs₂ and Y–As nearest across (its joined cell's furthest atom, of Zn, moved 1.14 Å)"], "bonding": "shortest distance across 2.87 Å (Y–As, the film's atom first); contacts within 1.17 times their covalent radii and 0.7 Å of both atoms' shortest: Y–As 7.9 per nm² at 2.87–3.48 Å, Y–Ge 3.2 per nm² at 2.87–2.92 Å, Y–Zn 1.6 per nm² at 3.22 Å", "structure": {"cell_A": [[5.655, 0.0, 0.0], [0.0, 11.166, 0.0], [0.0, 0.0, 50.4]], "symbols": "Zn Ge As As As As Zn Zn Ge Ge As As As As Zn Zn Ge Ge As As As As Zn Zn Ge Ge As As As As Zn Zn Ge Ge As As As As Zn Zn Ge Ge As As As As Zn Zn Ge Ge As As As As Zn Zn Ge Ge As As As As Zn Ge Y Se Y Se Y Se Y Se Y Se Y Se Y Se Y Se Y Se Y Se Y Se Y Se Y Se Y Se Y Se Y Se Y Se Y Se Y Se Y Se", "substrate_atoms": 64, "positions_from_the_learned_potential_A": [[0.01, 0.01, 8.37], [5.21, 6.12, 6.87], [4.84, 4.76, 8.78], [1.71, 1.56, 8.51], [0.98, 6.55, 8.83], [4.01, 9.55, 8.67], [2.91, 5.55, 10.14], [0.16, 2.69, 10.05], [2.76, 0.02, 10.09], [5.58, 8.37, 10.17], [1.4, 9.75, 11.55], [4.2, 6.99, 11.61], [4.24, 1.41, 11.5], [1.44, 4.17, 11.54], [0.0, 0.0, 12.96], [2.83, 8.37, 12.96], [0.0, 5.58, 12.96], [2.83, 2.79, 12.96], [4.24, 4.19, 14.37], [1.42, 1.4, 14.37], [1.41, 6.98, 14.37], [4.24, 9.77, 14.38], [2.83, 5.58, 15.79], [5.66, 2.79, 15.79], [2.83, 0.0, 15.79], [0.0, 8.37, 15.79], [1.41, 9.77, 17.2], [4.24, 6.98, 17.2], [4.24, 1.4, 17.2], [1.41, 4.19, 17.21], [0.0, 0.0, 18.62], [2.83, 8.37, 18.62], [5.66, 5.58, 18.62], [2.83, 2.79, 18.62], [4.24, 4.19, 20.03], [1.42, 1.4, 20.03], [1.41, 6.98, 20.03], [4.24, 9.77, 20.03], [2.83, 5.58, 21.44], [0.0, 2.79, 21.44], [2.83, 0.0, 21.44], [0.0, 8.37, 21.44], [1.41, 9.77, 22.85], [4.24, 6.98, 22.86], [4.24, 1.4, 22.86], [1.41, 4.19, 22.86], [5.63, 11.16, 24.25], [2.81, 8.36, 24.23], [5.65, 5.58, 24.28], [2.83, 2.79, 24.26], [4.23, 4.18, 25.72], [1.37, 1.42, 25.64], [1.46, 6.97, 25.69], [4.21, 9.74, 25.65], [2.77, 5.5, 27.16], [0.01, 2.86, 27.18], [2.83, 0.04, 27.03], [5.62, 8.34, 27.06], [1.19, 9.99, 28.51], [4.47, 6.77, 28.52], [4.0, 1.52, 28.57], [1.32, 4.48, 28.84], [2.8, 8.33, 28.69], [1.58, 2.05, 28.99], [5.51, 5.96, 43.08], [2.68, 5.96, 43.53], [2.68, 5.95, 40.53], [5.51, 5.95, 40.35], [5.51, 5.95, 37.56], [2.68, 5.95, 37.56], [2.69, 5.95, 34.73], [5.52, 5.95, 34.56], [5.63, 5.87, 30.99], [2.77, 5.97, 31.85], [5.51, 0.37, 43.08], [2.68, 0.37, 43.53], [2.68, 0.37, 40.53], [5.51, 0.37, 40.35], [5.51, 0.37, 37.56], [2.68, 0.37, 37.56], [2.68, 0.36, 34.74], [5.51, 0.37, 34.61], [5.57, 0.4, 30.77], [2.73, 0.36, 31.89], [2.68, 8.75, 43.08], [5.51, 8.75, 43.53], [5.51, 8.74, 40.53], [2.68, 8.74, 40.35], [2.68, 8.75, 37.56], [5.51, 8.75, 37.56], [5.52, 8.74, 34.71], [2.69, 8.74, 34.65], [2.67, 8.77, 31.82], [5.51, 8.75, 31.79], [2.68, 3.17, 43.08], [5.51, 3.17, 43.53], [5.51, 3.16, 40.53], [2.68, 3.16, 40.35], [2.68, 3.16, 37.56], [5.51, 3.16, 37.56], [5.48, 3.15, 34.75], [2.65, 3.16, 34.56], [2.63, 3.16, 31.32], [5.45, 3.13, 31.9]], "relaxed_positions_A": [[0.01, 0.01, 8.37], [5.21, 6.12, 6.87], [4.84, 4.76, 8.78], [1.71, 1.56, 8.51], [0.98, 6.55, 8.83], [4.01, 9.55, 8.67], [2.91, 5.55, 10.14], [0.16, 2.69, 10.05], [2.76, 0.02, 10.09], [5.58, 8.37, 10.17], [1.4, 9.75, 11.55], [4.2, 6.99, 11.61], [4.24, 1.41, 11.5], [1.44, 4.17, 11.54], [0.0, 0.0, 12.96], [2.83, 8.37, 12.96], [0.0, 5.58, 12.96], [2.83, 2.79, 12.96], [4.24, 4.19, 14.37], [1.42, 1.4, 14.37], [1.41, 6.98, 14.37], [4.24, 9.77, 14.38], [2.83, 5.58, 15.79], [5.66, 2.79, 15.79], [2.83, 0.0, 15.79], [0.0, 8.37, 15.79], [1.41, 9.77, 17.2], [4.24, 6.98, 17.2], [4.24, 1.4, 17.2], [1.41, 4.19, 17.21], [0.0, 0.0, 18.62], [2.83, 8.37, 18.62], [5.66, 5.58, 18.62], [2.83, 2.79, 18.62], [4.24, 4.19, 20.03], [1.42, 1.4, 20.03], [1.41, 6.98, 20.03], [4.24, 9.77, 20.03], [2.83, 5.58, 21.44], [0.0, 2.79, 21.44], [2.83, 0.0, 21.44], [0.0, 8.37, 21.44], [1.41, 9.77, 22.85], [4.24, 6.98, 22.86], [4.24, 1.4, 22.86], [1.41, 4.19, 22.86], [5.67, 11.19, 24.26], [2.79, 8.33, 24.23], [5.64, 5.58, 24.28], [2.82, 2.8, 24.28], [4.23, 4.19, 25.71], [1.37, 1.46, 25.69], [1.43, 6.95, 25.69], [4.2, 9.73, 25.59], [2.78, 5.51, 27.19], [0.03, 2.9, 27.24], [2.86, 0.02, 27.0], [5.61, 8.37, 27.02], [1.17, 10.02, 28.44], [4.45, 6.85, 28.51], [4.11, 1.43, 28.5], [1.31, 4.42, 28.8], [2.78, 8.38, 28.79], [1.87, 2.09, 29.24], [5.54, 5.93, 43.14], [2.71, 5.93, 43.59], [2.71, 5.92, 40.6], [5.54, 5.93, 40.41], [5.54, 5.93, 37.62], [2.72, 5.93, 37.62], [2.71, 5.94, 34.69], [5.53, 5.93, 34.63], [5.65, 5.85, 30.92], [2.79, 5.96, 31.8], [5.54, 0.35, 43.14], [2.71, 0.35, 43.59], [2.71, 0.34, 40.6], [5.54, 0.34, 40.41], [5.54, 0.34, 37.62], [2.72, 0.34, 37.62], [2.71, 0.34, 34.69], [5.54, 0.35, 34.67], [5.67, 0.39, 30.72], [2.83, 0.32, 31.87], [2.71, 8.72, 43.14], [5.54, 8.72, 43.59], [5.54, 8.72, 40.6], [2.71, 8.72, 40.41], [2.72, 8.72, 37.62], [5.54, 8.72, 37.62], [5.57, 8.72, 34.67], [2.74, 8.72, 34.78], [2.76, 8.74, 31.99], [5.59, 8.73, 31.77], [2.71, 3.14, 43.14], [5.54, 3.14, 43.59], [5.54, 3.13, 40.6], [2.71, 3.13, 40.41], [2.72, 3.14, 37.62], [5.54, 3.14, 37.62], [5.5, 3.14, 34.71], [2.67, 3.14, 34.71], [2.58, 3.17, 31.8], [5.4, 3.13, 31.85]], "largest_force_eV_per_A": 0.035}, "notes_on_the_results": {"known_limit": "Against measurements of liquid metals on crystals with a gap, this method's works of separation did worse than predicting no change. They are those of ideal, clean faces, and can be many times the measured ones, above all on diamond, SiC and nitrides. Our DFT code often warns that a k-mesh, which is shifted off Γ, lacks the crystal's symmetry. For 107 bulk crystals with that warning, the HSE06 gaps were within 0.1 eV of VASP's. Its effect on the slabs is untested. ", "warnings": ["ZnGeAs₂'s bare levels, and so the dipole, are those of its partly filled plane, and may be far from a real surface's. So may the line-up, where the crystals hardly bond.", "The joined cell has rearranged, moving an atom of Ge in ZnGeAs₂ by 1.4 Å, and another search could end elsewhere."]}, "run_times": ["structure search with the learned potential PET-MAD and D3 (104 atoms): 219 s on 16 vCPUs (AMD EPYC).", "r²SCAN+rVV10 potentials and edges of a bulk crystal in our DFT code (8 atoms): 7 s on 16 vCPUs (Intel Xeon).", "HSE06 band edges of a bulk crystal in our DFT code (8 atoms): 28 s on 16 vCPUs (Intel Xeon).", "r²SCAN+rVV10 relaxation of a slab in our DFT code, 5 runs (40 to 104 atoms): 81 to 578 s each on 16 vCPUs (Intel Xeon).", "r²SCAN+rVV10 single point of a slab in our DFT code, 5 runs (40 to 104 atoms): 59 to 345 s each on 16 vCPUs (Intel Xeon)."]}